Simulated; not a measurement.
{"property": "nucleation of a metal on a surface: a small cluster", "metal": "Co", "atoms": 2, "substrate": "4H-SiC(0001), with one H on each top Si atom", "series": ["Co clusters on 4H-SiC(0001), with one H on each top Si atom, by the number of atoms", "Clusters of 2 atoms on 4H-SiC(0001), with one H on each top Si atom, by the metal", "Clusters of 2 Co atoms, by the substrate"], "slab": "The slab was cut from the bulk crystal, with 4 bilayers and an H-capped back. The lowest bilayer and its H are held. Its cell has 120 atoms. It ends on a hexagonally stacked bilayer, which is one of this polytype's two sorts of terrace.", "method": "Plane-wave PAW DFT, with a dipole correction, a 2×2 k-mesh and 0.03 eV of Gaussian smearing, from which the energies are extrapolated to none. r²SCAN+rVV10 (cutoff 510 eV) chose the structures. PBEsol (510 eV) and rev-vdW-DF2 (510 eV) relaxed those again wherever they give a value, with no wider search. All are on r²SCAN+rVV10's lattice. HSE06+D3(BJ) (510 eV) gives single points on r²SCAN+rVV10's structures. In the DFT code each final energy had a search for lower electronic states with collinear spins, which doesn't try every magnetic order. There is no spin–orbit, zero-point or thermal term, and no vibrations were calculated. The free atom is in each method's lowest state, which needn't be the real atom's.", "search": "The learned potentials PET-MAD-S v1.6.0 and PET-OMat-S v1.0.0 (with D3) and a third one relaxed 430 random, grown and altered starts, and any that split or came within 4.3 Å of its periodic image was dropped. r²SCAN+rVV10 at 450 eV on a 1×1 k-mesh shifted off Γ began to relax 8 of their low structures, and went on with 3, of which 2 had the full settings. A potential also chose some of the relaxations' steps, but every structure here ends on DFT's own forces (at most 0.06 eV/Å, or 0.08 in the other relaxed methods).", "definitions": "On the learned potentials most of this metal's clusters break bonds of this surface, so flat and heaped ones aren't compared. The energies are of the lowest structure that was met by relaxing clusters onto the surface, and include any reaction, so the binding against free atoms is only a lower bound. A positive binding is a gain.", "known_errors": "This method missed our own marks against measurements. In r²SCAN+rVV10, dimers' binding on metals had a median error of 47% (0.09 eV; always guessing the measured median gives 34%), too strong in 6 of 14, with the right sign in 10 of 11 changes over 0.1 eV. Lone atoms' binding, nearly all on metals, had a median error of 26% (0.53 eV; always guessing the measured median gives 15%), too strong in 21 of 26, with the right sign in 48 of 62 changes over 0.1 eV. Whether the flat cluster of six is the lower gave the observed wetting in 50 of 59 pairs, and wrongly said 'wets' in 9 and 'does not wet' in 0, while guessing that metals alone are wetted gets 50. No nitride, silica or passivated face was among these. A search of twice the effort from another seed, on 5 random pairs of this sort, ended over 0.1 eV lower for 3 of 10 structures and as much higher for 1 (by at most 0.6 eV, or 4% of that one's binding against free atoms).", "doubts": ["Some of these results are doubtful; see the notes after them."], "energies_eV": {"binding per atom, against lone adatoms": {"r²SCAN+rVV10": 0.37, "PBEsol": 0.34, "rev-vdW-DF2": 0.41, "HSE06+D3(BJ)": 0.22}, "energy per atom over the bulk metal": {"r²SCAN+rVV10": 2.16, "PBEsol": 1.82, "rev-vdW-DF2": 2.1}, "binding per atom, against free atoms": {"r²SCAN+rVV10": 2.74, "PBEsol": 4.0, "rev-vdW-DF2": 3.07, "HSE06+D3(BJ)": 1.8}}, "agreement_on_the_sign": {"binding per atom, against lone adatoms": "all 4 methods agree"}, "structures_in_r²SCAN+rVV10": {"surface_cell_ang": [[10.65, 0.0], [-5.33, 9.22]], "lowest": {"shape": "a line", "distances_between_neighbours_ang": [2.36], "each_atom's_nearest_in_the_slab_ang": ["H 1.66, H 1.67, H 1.90, C 2.17, Si 2.20, Si 2.23", "H 1.65, H 1.67, H 1.89, C 2.16, Si 2.19, Si 2.22"], "heights_over_the_clean_slab's_highest_atom_but_H_ang": [1.44, 1.43], "slab_bonds_parted": {"H–Si": 1}, "largest_move_of_a_slab_atom_but_H_ang": 0.1, "bader_charge_e": 0.3, "atoms'_Hirshfeld_moments_muB": [1.1, 1.1], "moment_of_the_cell_muB": 2.0, "highest_filled_and_lowest_empty_level_on_the_mesh_from_the_vacuum_eV": [-4.91, -3.68], "binding_within_the_cluster_lifted_off_and_frozen_eV": 1.91, "binding_of_that_frozen_cluster_to_the_slab_eV": 3.56, "distance_to_its_periodic_image_ang": 8.7, "atoms_from_its_middle_ang": ["Co -1.02 -0.59 0.00", "Co 1.02 0.59 0.00"], "nearest_slab_atoms_ang": ["H 0.00 0.02 1.17", "H 2.29 -0.48 0.15", "H -0.74 -2.23 0.15", "H 2.01 2.20 0.11", "H -2.92 -0.65 0.11", "C 1.28 0.88 -2.13", "C -1.41 -0.67 -2.13", "Si -0.53 0.91 -1.52", "Si 2.13 -0.67 -1.46", "Si -0.50 -2.19 -1.46", "Si 2.13 2.38 -1.44", "Si -3.14 -0.66 -1.44"]}}, "states_in_HSE06+D3(BJ)": {"lowest": {"moment_of_the_cell_muB": 2.0, "highest_filled_and_lowest_empty_level_on_the_mesh_from_the_vacuum_eV": [-5.32, -3.49]}, "clean slab": {"band_edges_from_the_vacuum_on_a_3x3_mesh_through_Gamma_eV": [-6.5, -3.08]}}, "lone_adatom": {"binding_against_the_free_atom_eV": {"r²SCAN+rVV10": 2.37, "PBEsol": 3.66, "rev-vdW-DF2": 2.66, "HSE06+D3(BJ)": 1.58}, "in_r²SCAN+rVV10": {"each_atom's_nearest_in_the_slab_ang": ["H 1.65, H 1.65, H 1.65, C 2.09, Si 2.24, Si 2.24, Si 2.24"], "heights_over_the_clean_slab's_highest_atom_but_H_ang": [1.37], "largest_move_of_a_slab_atom_but_H_ang": 0.1, "bader_charge_e": 0.09, "atoms'_Hirshfeld_moments_muB": [1.0], "moment_of_the_cell_muB": 1.0, "highest_filled_and_lowest_empty_level_on_the_mesh_from_the_vacuum_eV": [-4.74, -3.27]}}, "free_atom's_unpaired_electrons": {"r²SCAN+rVV10": 3.0, "PBEsol": 3.0, "rev-vdW-DF2": 3.0, "HSE06+D3(BJ)": 3.0}, "bulk_metal_cohesive_energy_eV": {"r²SCAN+rVV10": 4.89, "PBEsol": 5.82, "rev-vdW-DF2": 5.17}, "fcc_Co_over_the_hcp_that_is_the_reference_eV": {"r²SCAN+rVV10": -0.04, "PBEsol": 0.02, "rev-vdW-DF2": 0.02}, "clean_slab_in_r²SCAN+rVV10": {"band_edges_from_the_vacuum_on_a_3x3_mesh_through_Gamma_eV": [-6.13, -3.29]}, "notes_on_the_results": {"doubts": ["On the learned potentials, bonds of the slab parted under 100% of the clusters of four that were let down on it. Such structures are many, so a lower one may well have been missed, for the lone adatom too."]}, "run_times": ["relaxations with a learned potential, and not DFT, 3 runs (121 to 122 atoms): 7 to 10 s each on one shared H100.", "search for a cluster's structures on the learned potential PET-MAD-S v1.6.0, 2 runs (121 to 122 atoms): 552 to 1,029 s each on 8 vCPUs (AMD EPYC).", "search for a cluster's structures on the learned potential PET-OMat-S v1.0.0, 2 runs (121 to 122 atoms): 265 to 1,024 s each on 8 vCPUs (AMD EPYC, Intel Xeon).", "r²SCAN+rVV10 points of a first look at a cluster, in the DFT code, 10 runs (121 to 122 atoms): 97 to 2,061 s each on 8 vCPUs (AMD EPYC, AMD EPYC 9755, Intel Xeon).", "r²SCAN+rVV10 points of a first look at a cluster (first steps chosen on PET-MAD-S v1.6.0, corrected to them), in the DFT code, 2 runs (121 to 122 atoms): 87 to 165 s each on 8 vCPUs (AMD EPYC, AMD EPYC 9755).", "r²SCAN+rVV10 points of a first look at a cluster (first steps chosen on PET-OMat-S v1.0.0, corrected to them), in the DFT code, 4 runs (121 to 122 atoms): 149 to 248 s each on 8 vCPUs (AMD EPYC 9755, Intel Xeon).", "r²SCAN+rVV10 points that relax a cluster (first steps chosen on PET-MAD-S v1.6.0, corrected to them), in the DFT code (122 atoms): 52 s on 8 vCPUs (AMD EPYC).", "r²SCAN+rVV10 points that relax a cluster (first steps chosen on PET-OMat-S v1.0.0, corrected to them), in the DFT code, 2 runs (121 to 122 atoms): 92 to 176 s each on 8 vCPUs (AMD EPYC 9755, Intel Xeon).", "r²SCAN+rVV10 points that relax a cluster, in the DFT code, 3 runs (121 to 122 atoms): 361 to 1,089 s each on 8 vCPUs (AMD EPYC 9755, Intel Xeon).", "r²SCAN+rVV10 points that relax a cluster, with the search for lower states (first steps chosen on PET-MAD-S v1.6.0, corrected to them), in the DFT code (122 atoms): 590 s on 16 vCPUs (AMD EPYC 9755).", "r²SCAN+rVV10 points that relax a cluster, with the search for lower states (first steps chosen on PET-OMat-S v1.0.0, corrected to them), in the DFT code, 2 runs (121 to 122 atoms): 119 to 406 s each on 16 vCPUs (AMD EPYC, Intel Xeon).", "PBEsol points that relax a cluster, with the search for lower states (first steps chosen on PET-OMat-S v1.0.0, corrected to them), in the DFT code, 2 runs (121 to 122 atoms): 168 to 308 s each on 16 vCPUs (Intel Xeon, Intel Xeon 6975P-C).", "rev-vdW-DF2 points that relax a cluster, with the search for lower states (first steps chosen on PET-OMat-S v1.0.0, corrected to them), in the DFT code, 2 runs (121 to 122 atoms): 141 to 204 s each on 16 vCPUs (AMD EPYC).", "HSE06+D3(BJ) single point of a cluster on its slab, with the search for lower states, in the DFT code, 2 runs (121 to 122 atoms): 970 to 1,986 s each on 32 vCPUs (AMD EPYC 9755).", "r²SCAN+rVV10 single points of a cluster lifted off its slab, with the search for lower states, in the DFT code (2 atoms): 496 s on 8 vCPUs (AMD EPYC 9755).", "r²SCAN+rVV10 relaxation of a clean slab (120 atoms): 79 s on 16 vCPUs (AMD EPYC).", "test of whether clusters break a slab's bonds, on the learned potential PET-MAD-S v1.6.0 (124 atoms): 361 s on 4 vCPUs (AMD EPYC).", "test of whether clusters break a slab's bonds, on the learned potential PET-OMat-S v1.0.0 (124 atoms): 240 s on 4 vCPUs (AMD EPYC).", "drawing of a cluster's random starts, 5 runs (121 to 123 atoms): 2 to 3 s each on 4 vCPUs (AMD EPYC, Intel Xeon).", "PBEsol relaxation of a clean slab, 2 runs (120 atoms): 12 to 90 s each on 16 vCPUs (AMD EPYC).", "rev-vdW-DF2 relaxation of a clean slab, 2 runs (120 atoms): 23 to 136 s each on 16 vCPUs (AMD EPYC).", "r²SCAN+rVV10 single point of a clean slab, with the search for lower states, in the DFT code (120 atoms): 78 s on 16 vCPUs (AMD EPYC).", "r²SCAN+rVV10 states of a free atom in the DFT code (1 atoms): 152 s on 8 vCPUs (AMD EPYC).", "r²SCAN+rVV10 relaxation of a bulk metal in the DFT code, 2 runs (1 to 2 atoms): 13 to 14 s each on 8 vCPUs (AMD EPYC).", "r²SCAN+rVV10 single point of a clean slab, for its band edges, in the DFT code (120 atoms): 10 s on one H200.", "PBEsol single point of a clean slab, with the search for lower states, in the DFT code (120 atoms): 57 s on 16 vCPUs (AMD EPYC).", "PBEsol states of a free atom in the DFT code (1 atoms): 52 s on 8 vCPUs (AMD EPYC).", "PBEsol relaxation of a bulk metal in the DFT code, 2 runs (1 to 2 atoms): 7 to 13 s each on 8 vCPUs (AMD EPYC).", "rev-vdW-DF2 single point of a clean slab, with the search for lower states, in the DFT code (120 atoms): 67 s on 16 vCPUs (AMD EPYC).", "rev-vdW-DF2 states of a free atom in the DFT code (1 atoms): 67 s on 8 vCPUs (AMD EPYC).", "rev-vdW-DF2 relaxation of a bulk metal in the DFT code, 2 runs (1 to 2 atoms): 10 to 15 s each on 8 vCPUs (AMD EPYC).", "HSE06+D3(BJ) single point of a clean slab, with the search for lower states, in the DFT code (120 atoms): 38 s on one H200.", "HSE06+D3(BJ) states of a free atom in the DFT code (1 atoms): 136 s on 8 vCPUs (AMD EPYC).", "HSE06+D3(BJ) single point of a clean slab, for its band edges, in the DFT code (120 atoms): 13 s on one H200."]}